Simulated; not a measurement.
{"material": "amorphous Ga₁₄As₇Te₇₉", "family": "chalcogenide glasses", "design": {"Ge": 0, "As": 7, "Sb": 0, "Si": 0, "Ga": 14, "chalcogens": {"Te": 100}}, "nominal_atomic_percent": {"Ga": 14, "As": 7, "Te": 79.0}, "method": "One small cell of this glass, which a learned potential quenched from the melt. r²SCAN-D3 in the DFT code relaxed the atoms without spin, in a cell whose volume the potential had set, and HSE06 was run on the result. A gap lies between a cell's highest filled and lowest empty levels at Γ. The gap without tail states leaves about four orbitals per hundred atoms out of each band. The formation energy is from the elements' crystals, with no correction. The quench is many orders of magnitude faster than any real melt's, and the glass has no hydrogen or pores, so a deposited film may be denser or lighter. This composition may crystallise or unmix when it is really melted. In tests r²SCAN-D3 lowered the potential's resting cells by 20 to 75 meV/atom, so the potential's structures are approximate.", "check_against_measurements": "None of these values has been checked against measurements.", "atoms_in_the_cell": {"As": 5, "Ga": 11, "Te": 62}, "shows_crystalline_order": false, "formation_energy_ev_per_atom": -0.038, "r2scan_gap_ev": 0.661, "r2scan_gap_without_tail_states_ev": 0.932, "hse06_gap_ev": 0.94, "hse06_gap_without_tail_states_ev": 1.266, "relaxation": {"converged": true, "steps": 40, "energy_change_ev": -3.964, "largest_force_left_ev_per_angstrom": 0.064}, "structure_from_the_learned_potential": {"cubic_cell_side_angstrom": 13.978, "positions_angstrom": {"As": [[3.037, 8.183, 0.648], [4.787, 10.954, 4.379], [13.865, 10.23, 7.061], [3.05, 7.815, 6.455], [11.746, 1.288, 3.171]], "Ga": [[9.342, 11.029, 10.85], [3.139, 3.972, 9.317], [13.907, 2.421, 11.598], [1.457, 0.601, 0.93], [11.956, 12.098, 13.572], [0.954, 6.429, 11.721], [10.373, 11.66, 3.185], [4.032, 11.721, 0.975], [7.011, 4.824, 8.481], [5.017, 2.525, 5.996], [5.521, 1.324, 9.923]], "Te": [[6.406, 6.204, 1.708], [9.011, 4.914, 10.187], [10.34, 4.447, 1.567], [8.421, 3.494, 3.301], [6.101, 12.262, 11.837], [3.876, 2.639, 11.396], [8.19, 11.027, 13.207], [10.863, 6.873, 2.854], [4.171, 13.067, 9.177], [6.234, 10.851, 2.142], [10.028, 2.075, 5.067], [3.126, 6.051, 13.088], [0.571, 4.512, 9.908], [9.158, 13.13, 9.277], [4.773, 5.981, 9.145], [9.417, 10.225, 5.182], [0.463, 8.803, 0.806], [2.522, 10.357, 6.986], [13.076, 13.179, 9.336], [7.405, 0.783, 11.669], [3.695, 10.074, 12.921], [0.49, 2.879, 0.115], [2.491, 13.607, 6.905], [5.224, 4.898, 4.909], [7.498, 4.214, 12.376], [2.634, 2.587, 7.093], [10.723, 0.413, 13.699], [1.201, 7.085, 4.629], [11.388, 3.111, 8.339], [11.32, 1.918, 11.392], [4.01, 0.286, 0.374], [13.072, 1.17, 7.299], [1.292, 8.713, 10.515], [1.634, 0.754, 3.611], [10.933, 10.175, 1.103], [0.502, 12.25, 0.159], [1.25, 0.328, 10.732], [11.023, 7.861, 11.99], [4.965, 8.332, 4.702], [13.899, 6.253, 1.778], [5.144, 0.617, 4.197], [7.941, 6.051, 6.353], [8.443, 8.83, 9.693], [2.529, 11.163, 3.068], [13.352, 9.168, 4.702], [13.485, 8.043, 8.51], [8.364, 8.136, 3.305], [12.511, 12.896, 4.025], [10.755, 11.842, 7.37], [11.969, 10.684, 11.247], [13.756, 2.77, 4.064], [7.372, 6.889, 13.235], [10.456, 6.936, 7.325], [6.914, 2.216, 7.83], [11.962, 4.92, 6.178], [5.073, 3.706, 1.064], [6.221, 11.855, 7.583], [7.625, 13.652, 4.921], [3.219, 4.308, 3.048], [8.701, 13.498, 2.31], [5.896, 9.386, 8.807], [12.625, 5.849, 12.998]]}}, "structure_relaxed_by_dft": {"cubic_cell_side_angstrom": 13.978, "positions_angstrom": {"As": [[3.626, 8.049, 0.618], [4.345, 11.009, 4.531], [13.721, 10.3, 7.572], [2.757, 7.816, 6.433], [11.078, 1.755, 3.415]], "Ga": [[9.385, 10.889, 10.725], [3.195, 4.027, 9.214], [0.283, 2.591, 11.965], [1.617, 0.813, 1.213], [11.912, 12.1, 13.877], [1.023, 6.524, 11.855], [10.439, 11.818, 3.277], [3.88, 11.799, 1.015], [7.075, 4.849, 8.138], [4.911, 2.431, 5.815], [5.747, 1.06, 9.749]], "Te": [[6.759, 6.738, 1.289], [9.112, 4.977, 9.851], [9.505, 4.242, 1.132], [7.334, 2.75, 2.079], [6.131, 12.247, 12.294], [4.052, 2.505, 11.114], [8.147, 10.581, 13.047], [10.418, 6.012, 2.977], [4.723, 12.919, 8.624], [5.912, 10.821, 2.406], [9.978, 2.401, 5.743], [3.345, 6.063, 12.918], [0.7, 4.512, 10.083], [9.15, 13.042, 9.298], [4.816, 6.002, 8.775], [9.466, 10.276, 5.382], [1.172, 8.979, 0.919], [2.428, 10.283, 7.135], [13.486, 12.882, 10.192], [7.633, 0.612, 11.539], [3.776, 10.111, 12.921], [0.526, 3.086, 0.578], [2.219, 0.059, 8.06], [4.843, 4.918, 4.876], [7.494, 4.204, 11.996], [2.528, 2.632, 6.972], [10.358, 0.218, 0.114], [0.436, 7.218, 5.053], [10.906, 2.451, 9.2], [11.66, 2.33, 11.862], [3.996, 0.301, 0.273], [12.881, 0.526, 8.095], [1.301, 8.79, 10.657], [1.91, 0.239, 3.844], [11.769, 10.249, 1.691], [0.505, 12.791, 13.76], [1.776, 0.384, 11.431], [10.778, 7.958, 12.489], [4.435, 8.371, 4.505], [13.834, 6.869, 2.069], [4.947, 0.442, 4.137], [8.095, 5.904, 5.941], [8.901, 8.755, 9.256], [1.978, 11.469, 2.95], [13.07, 9.613, 5.121], [13.467, 7.972, 8.71], [8.803, 8.236, 2.345], [12.352, 13.52, 3.986], [10.853, 12.0, 7.216], [11.879, 10.49, 11.628], [13.098, 3.491, 3.748], [7.294, 6.982, 12.564], [10.488, 6.478, 7.055], [6.839, 2.238, 7.627], [12.189, 4.065, 6.386], [5.23, 3.803, 0.639], [7.012, 11.431, 6.272], [8.155, 0.116, 4.425], [3.344, 4.446, 2.65], [8.468, 12.917, 1.802], [6.492, 9.374, 8.135], [12.772, 6.187, 13.333]]}}, "run_times": ["a learned potential's quench at 0.5 K/ps in LAMMPS, 4 melts to a run, 4 runs (400 atoms): 3,844 to 3,892 s each on 4 vCPUs (Intel Xeon).", "a learned potential's quench of 6 small cells in LAMMPS (78 atoms): 267 s on 4 vCPUs (AMD EPYC).", "r²SCAN-D3 relaxation, 6 runs (77 to 83 atoms): 457 to 760 s each on 16 vCPUs (AMD EPYC, Intel Xeon).", "r²SCAN-D3 single point, 6 runs (77 to 83 atoms): 12 to 41 s each on 16 vCPUs (AMD EPYC, Intel Xeon).", "HSE06 single point, 6 runs (77 to 83 atoms): 31 to 64 s each on 16 vCPUs (AMD EPYC, Intel Xeon)."]}